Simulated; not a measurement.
{"formula": "FrEuCl3", "space_group": "I4/mcm", "property": "effective masses", "method": {"name": "r²SCAN+rVV10 without spin–orbit coupling or phonons, as the bare bands' conductivity masses, averaged over each edge's carriers at 300 K", "program": "The DFT code and BoltzTraP2 26.3.1"}, "notes": ["A carrier's mass is the harmonic mean over directions.", "The distance to the next band is the least at one k-point, among the states within 0.1 eV of the edge.", "A density-of-states mass is that of one band with both spins which would hold as many carriers.", "Spin–orbit coupling on its heavy atoms can change the masses markedly.", "Spin–orbit coupling splits a degenerate valence top, and can make the holes' density-of-states mass lighter.", "The moments are held in their order, which a real crystal may have lost at 300 K. Another order, even of nearly the same energy, can halve or double a heavy mass.", "r²SCAN+rVV10 puts europium's filled 4f states too high, so the holes here may be theirs where a real crystal's aren't.", "The remaining notes are on the crystal's structure and ground state.", "Nearly all the compounds of Fr from which the hull is built are copies of like elements' compounds, so a missing competing phase is likelier than usual.", "r²SCAN can make the volume of a compound of divalent Eu 5% too small.", "r²SCAN puts europium's filled 4f states too high, so the real gap may be much wider than r²SCAN's.", "With spin–orbit coupling a gap in r²SCAN+rVV10 is usually too narrow, so it needn't be nearer the real one than the gap without.", "r²SCAN+rVV10 can choose the wrong magnetic order, or give one to a crystal that really has none."], "caution": "Some of these results are doubtful; see the notes after them.", "structure": {"cell": {"a": 7.825, "c": 11.315}, "sites": [["Fr", "4b", 0, 0.5, 0.25], ["Eu", "4c", 0, 0, 0], ["Cl", "4a", 0, 0, 0.25], ["Cl", "8h", 0.2046, 0.7046, 0]], "relaxed_in": "r²SCAN+rVV10", "starting_structure": "a guess, made by putting other elements into another crystal's structure, with its cell estimated from like compounds, by learned potentials and a fit to DFT's volumes"}, "values": {"electron_mass_mₑ": 0.37, "electron_masses_by_direction_mₑ": {"in the ab plane": 0.37, "along c": 0.38}, "electron_density_of_states_mass_mₑ": 0.23, "effective_density_of_conduction_states_at_300_K_per_cm3": 2.8e+18, "conduction_bottom_at": "Γ", "distance_to_the_next_conduction_band_of_its_spin_eV": 0.26, "distance_to_the_conduction_bottom_of_the_other_spin_eV": 0.11, "hole_mass_mₑ": 16, "hole_masses_by_direction_mₑ": {"in the ab plane": 15, "along c": 18}, "hole_density_of_states_mass_mₑ": 14, "effective_density_of_valence_states_at_300_K_per_cm3": 1.3e+21, "valence_top_at": "Γ", "distance_to_the_next_valence_band_of_its_spin_eV": 0.0, "distance_to_the_valence_top_of_the_other_spin_eV": "over 3"}, "ground_state": {"method": "r²SCAN+rVV10", "program": "dft", "energy_above_hull_meV_per_atom": 0, "magnetic_order": "ferromagnetic"}, "notes_on_the_results": {"notes": ["Holes, whose edge lies at Γ: 15.0 mₑ in the ab plane and 18.0 along c, with a harmonic mean of 15.9. Their density-of-states mass, that of one band with both spins which would hold as many carriers as all their valleys do, is 14.2 mₑ. Two bands of one spin meet at the edge, to within 5 meV. The other spin's edge lies about 4.68 eV lower.", "The gap of these bands, 0.97 eV, is well under HSE06's, 2.93, so their edges may be other states than the real ones, or have other shapes."], "on_the_method": {"known_error": "We have no test on magnets or on bands as narrow as its holes', whose masses depend strongly on the functional, and whose real carriers often hop as small polarons."}}, "run_times": {"this_property": ["r²SCAN+rVV10 single point with band energies, 6 runs (10 atoms, 128 k-points, spin-polarised): from 23 s (bands at 50 k-points) to 60 s (bands at 22 k-points) on 16 vCPUs, summing to 4.1 min.", "BoltzTraP2, band interpolation and Boltzmann transport (10 atoms, 18 bands, 193 irreducible k-points): 10 s on 4 vCPUs (Intel Xeon).", "Together these used 67 vCPU-minutes."]}}